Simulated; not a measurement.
{"property": "how strain changes a point defect's energies", "host": "monoclinic HfO2", "formula": "HfO2", "defect": "N on a site of O paired with Sc on a site of Hf", "symbol": "N_O–Sc_Hf", "method": "Plane-wave PAW DFT, in a supercell of 144 sites with one k-point away from Γ, Gaussian smearing of 0.01 eV and no symmetry, at 0 K and without vibrations, dispersion or spin–orbit coupling. Each charge starts from its own lowest site, structure and spin, which a search of many sites, rebonded shapes and random moves had found in r²SCAN and HSE06, without strain and with an older build. HSE06 relaxed the atoms to 0.005 eV/Å without strain, and to 0.01 at each strain of the series. DD-r²SCAN and r²SCAN each moved the atoms again, without strain. Each method has its own lattice and elastic constants, and its cutoff's middle is 510 eV in HSE06, 570 eV in DD-r²SCAN and 570 eV in r²SCAN. DD-r²SCAN is a dielectric-dependent global hybrid on r²SCAN, whose 22.0% of exact exchange is the inverse of r²SCAN's optical permittivity. Each relaxed cell was searched for lower electronic states, with an open shell's net spin held. A strained one starts from the unstrained structure and magnetic order, so another form may come lower under strain. Dipoles come from the stress less the perfect supercell's, averaged over the defect's own symmetry. Charged formation energies have Kumagai and Oba's correction, with r²SCAN's static permittivity and its slope in the strain. Their dipoles take the band edge's own slope, in place of the program's estimated offset.", "known_error": "Against measurements, and as a share of their mean size, HSE06 missed the volumes of 12 dopants in Si, Ge, GaAs and diamond by 20% on average, the pressure shifts of 16 levels in Si, Ge, GaAs and InP by 19%, and the traceless dipoles of 6 defects in Si and diamond by 26%, with every clear sign right. Most of those levels' shifts are largely the band's own. No other host was checked, and so no oxide or nitride.", "definitions": "Strain and stress are positive in tension. The conventional cell's a lies along x and its b in the plane of x and y, and tensors are listed as xx, yy, zz, yz, xz and xy. The elastic dipole is minus the formation energy's slope in the strain, with the atoms' chemical potentials fixed. The relaxation volume is that energy's slope in the pressure, where 1 Å³ is 6.24 meV/GPa. It's the crystal's change of volume at a fixed number of sites. An atom's listed neighbours are only its nearest, and may leave out bonds that are over about a tenth longer. A charged defect's values depend on where its electrons go, and have the Fermi level tied to the valence band's top unless they name the conduction band. Where a strain splits either edge, dipoles and slopes take its mean, while the series takes the highest valence state and the lowest conduction one. Under biaxial strain the crystal is a film on the named plane with a free face, and under uniaxial stress a bar along the named direction with free sides, both by linear elasticity. The values hold only for the printed form and its copies under the host's symmetry. Any form on an unlike site or along an unlike bond wasn't strained, though it can lie close in energy and have slopes of the other sign.", "notes": ["At the charge +2: Another spin lay close in the search, so the spin is uncertain.", "At the charge -2: In the search this pair lay above its separated parts at every Fermi level, so it isn't bound, and would last only while they can't move.", "By the search it can also take the charge +3 and +4, at which it wasn't strained.", "All the methods share a supercell and k-point that needn't have the host's symmetry. Where an unpaired electron has nearly equal orbitals to choose from, that can pick one or turn the dipole."], "host_crystal": {"space_group": "P2_1/c", "a_b_c_Å": {"HSE06": [5.127, 5.174, 5.302], "DD-r²SCAN": [5.102, 5.164, 5.274], "r²SCAN": [5.113, 5.182, 5.295]}, "β_in_HSE06_degrees": 99.6, "volume_per_atom_Å3": {"HSE06": 11.56, "DD-r²SCAN": 11.42, "r²SCAN": 11.53}, "bulk_modulus_GPa": {"HSE06": 209, "DD-r²SCAN": 202, "r²SCAN": 195}, "elastic_constants_in_HSE06_GPa": {"C11": 358, "C12": 180, "C13": 107, "C15": 45, "C22": 421, "C23": 174, "C25": -9, "C33": 305, "C35": 2, "C44": 97, "C46": -11, "C55": 101, "C66": 141}, "band_gap_eV": {"HSE06": 5.72, "DD-r²SCAN": 6.59, "r²SCAN": 4.59}, "gap_under_pressure_meV_per_GPa": {"HSE06": 0.4, "DD-r²SCAN": 7.8, "r²SCAN": 5.4}, "dipole_to_add_per_unit_charge_for_the_conduction_band_in_HSE06_eV": [0.9, 1.7, -2.1, 0.0, -2.7, 0.0]}, "states": [{"charge": 2, "net_spin_μB": 0, "structure_in_HSE06": {"point_group_within_0.1_Å": "1", "in_words": "One Sc has 5 O at 2.02 to 2.12 Å, 1 N at 2.06 Å and 1 O at 2.42 Å, and lies 0.37 Å from a site of Hf, which in the perfect crystal has 7 neighbours at a mean 2.15 Å. One N lies between the sites, with 2 O at 1.44 to 1.45 Å, 1 Sc at 2.06 Å and 1 Hf at 2.35 Å. A site of O, which in the perfect crystal has 3 neighbours at a mean 2.08 Å, is empty, with 2 Hf at 2.17 to 2.26 Å and 1 Sc at 2.33 Å from its middle. The host's other largest moves are O by 0.72 Å and O by 0.62 Å.", "nearest_atoms_Å": ["Sc -1.08 -0.93 0.16", "N 0.64 0.19 0.33", "O 0.32 0.28 1.73", "O 1.02 -1.20 0.30", "O -1.48 -2.32 -1.25", "O -1.88 -2.36 1.43", "O -2.32 0.35 1.25", "O -1.78 0.28 -1.44", "Hf 2.28 1.81 -0.13", "Hf -0.37 1.42 -2.50"]}, "Bader_charges_and_volumes_in_HSE06": "Sc +2.09 e and 8.3 Å³; N -0.27 e and 9.9 Å³; the perfect host's Hf +2.77 e and 9.8 Å³; the perfect host's O -1.39 e and 12.5 Å³", "elastic_dipole_eV": {"HSE06": [5.4, 1.0, 2.4, 2.0, 5.9, -1.3], "DD-r²SCAN": [5.2, 0.2, 1.0, 2.0, 6.3, -0.8], "r²SCAN": [5.7, 0.6, 1.5, 1.8, 5.9, -0.8]}, "relaxation_volume_Å3": {"HSE06": 1.8, "DD-r²SCAN": 0.9, "r²SCAN": 1.5}, "relaxation_volume_with_the_Fermi_level_at_the_conduction_band_Å3": {"HSE06": 1.9, "DD-r²SCAN": 3.4, "r²SCAN": 3.2}, "slopes_of_the_formation_energy": {"meV_per_%_of_biaxial_strain": {"(0 0 1)": {"HSE06": -22, "DD-r²SCAN": -26, "r²SCAN": -31}}, "meV_per_%_of_strain_under_uniaxial_stress": {"[1 0 0]": {"HSE06": -19, "DD-r²SCAN": -18, "r²SCAN": -23}}}}, {"charge": 1, "net_spin_μB": 1, "structure_in_HSE06": {"point_group_within_0.04_Å": "1", "in_words": "One Sc has 6 O at 2.05 to 2.26 Å and 1 N at 2.12 Å, and lies 0.23 Å from a site of Hf, which in the perfect crystal has 7 neighbours at a mean 2.15 Å. One N has 1 O at 1.38 Å, 1 Sc at 2.12 Å and 1 Hf at 2.23 Å, and lies 0.87 Å from a site of O, which in the perfect crystal has 3 neighbours at a mean 2.08 Å. The host's other largest moves are O by 0.65 Å. The largest moments, in μB, are 0.69 on N and 0.13 on O.", "nearest_atoms_Å": ["Sc -0.66 0.83 -0.10", "N 0.67 -0.81 0.07", "O 0.51 -0.42 1.39", "O -1.24 2.18 -1.52", "O 1.19 1.76 0.25", "O -1.66 2.22 1.15", "O -2.08 -0.47 0.97", "O -1.55 -0.41 -1.72", "Hf 2.49 -1.99 -0.42"]}, "Bader_charges_and_volumes_in_HSE06": "Sc +2.12 e and 8.4 Å³; N -0.52 e and 12.0 Å³", "elastic_dipole_eV": {"HSE06": [4.4, 1.0, 1.7, -1.2, 3.5, -0.6], "DD-r²SCAN": [4.9, 1.1, 2.2, -1.4, 3.4, -0.9], "r²SCAN": [5.1, 1.2, 2.2, -1.3, 3.3, -0.6]}, "relaxation_volume_Å3": {"HSE06": 1.6, "DD-r²SCAN": 1.9, "r²SCAN": 2.1}, "relaxation_volume_with_the_Fermi_level_at_the_conduction_band_Å3": {"HSE06": 1.6, "DD-r²SCAN": 3.2, "r²SCAN": 3.0}, "slopes_of_the_formation_energy": {"meV_per_%_of_biaxial_strain": {"(0 0 1)": {"HSE06": -26, "DD-r²SCAN": -30, "r²SCAN": -31}}, "meV_per_%_of_strain_under_uniaxial_stress": {"[1 0 0]": {"HSE06": -21, "DD-r²SCAN": -26, "r²SCAN": -27}}}}, {"charge": -2, "net_spin_μB": 0, "structure_in_HSE06": {"point_group_within_0.1_Å": "1", "in_words": "One Sc has 6 O at 2.07 to 2.37 Å and 1 N at 2.19 Å, and lies on a site of Hf, which in the perfect crystal has 7 neighbours at a mean 2.15 Å. One N has 3 Hf at 2.07 to 2.14 Å and 1 Sc at 2.19 Å, and lies on a site of O, which in the perfect crystal has 4 neighbours at a mean 2.20 Å.", "nearest_atoms_Å": ["N -0.55 0.76 0.57", "Sc 0.56 -0.76 -0.57", "Hf 0.11 2.16 1.95", "O 2.34 0.27 -0.33", "Hf -2.03 -0.36 1.51", "O 1.75 -2.33 -1.36", "Hf -1.60 1.73 -1.02", "O 1.35 -1.51 1.29", "O -0.08 0.67 -2.11", "O -1.03 -1.98 0.39", "O -0.61 -1.89 -2.29"]}, "Bader_charges_and_volumes_in_HSE06": "Sc +2.16 e and 8.3 Å³; N -1.78 e and 13.7 Å³", "elastic_dipole_eV": {"HSE06": [10.4, 1.3, 1.0, 0.1, -0.7, 0.0], "DD-r²SCAN": [12.0, 1.3, 4.1, 0.2, -1.2, -0.1], "r²SCAN": [11.2, 1.2, 3.3, 0.1, -1.0, -0.1]}, "relaxation_volume_Å3": {"HSE06": 3.8, "DD-r²SCAN": 6.0, "r²SCAN": 5.5}, "relaxation_volume_with_the_Fermi_level_at_the_conduction_band_Å3": {"HSE06": 3.7, "DD-r²SCAN": 3.5, "r²SCAN": 3.8}, "slopes_of_the_formation_energy": {"meV_per_%_of_biaxial_strain": {"(0 0 1)": {"HSE06": -110, "DD-r²SCAN": -98, "r²SCAN": -95}}, "meV_per_%_of_strain_under_uniaxial_stress": {"[1 0 0]": {"HSE06": -101, "DD-r²SCAN": -119, "r²SCAN": -110}}}}], "levels": [{"transition": "(+2/+1)", "above_the_valence_band_eV": {"HSE06": 1.66, "DD-r²SCAN": 1.86, "r²SCAN": 0.73}, "growth_of_its_distance_from_the_valence_band_meV_per_GPa": {"HSE06": -1, "DD-r²SCAN": 6, "r²SCAN": 4}, "growth_of_its_distance_from_the_conduction_band_meV_per_GPa": {"HSE06": 2, "DD-r²SCAN": 1, "r²SCAN": 2}}, {"transition": "(+1/-2)", "notes": ["These charges' lowest forms are different centres, on unlike sites, along unlike axes or with their parts exchanged. So this level and its shifts hold only if the defect can move from one to the other."], "above_the_valence_band_eV": {"HSE06": 2.14, "DD-r²SCAN": 2.57, "r²SCAN": 1.33}, "growth_of_its_distance_from_the_valence_band_meV_per_GPa": {"HSE06": 5, "DD-r²SCAN": 8, "r²SCAN": 7}, "growth_of_its_distance_from_the_conduction_band_meV_per_GPa": {"HSE06": -4, "DD-r²SCAN": -1, "r²SCAN": -2}}], "agreement_of_the_methods": "Each of the defect's volumes and slopes has 3 methods. Of the 15 that aren't close to zero, they differ on the sign of 1 (the shift of (+2/+1) from the valence band), and their range is a median 29% of the largest size. They differ on the order of the charges' volumes.", "series_in_HSE06": {"hydrostatic_pressure": {"volume_change_%": [-1.5, 0.0, 1.5], "pressure_GPa": [3.05, 0.0, -3.16], "band_gap_eV": [5.732, 5.718, 5.723], "charge_+2": {"change_in_formation_energy_meV": [28, 0, -52], "the_same_at_the_conduction_band_meV": [55, 0, -42], "mean_distance_from_Sc_to_its_5_nearest_O_Å": [2.081, 2.088, 2.095], "mean_distance_from_N_to_its_2_nearest_O_Å": [1.444, 1.445, 1.445]}, "charge_+1": {"change_in_formation_energy_meV": [35, 0, -32], "the_same_at_the_conduction_band_meV": [49, 0, -27], "mean_distance_from_Sc_to_its_6_nearest_O_Å": [2.144, 2.156, 2.169], "mean_distance_from_N_to_its_1_nearest_O_Å": [1.377, 1.378, 1.38]}, "charge_-2": {"change_in_formation_energy_meV": [99, 0, -62], "mean_distance_from_Sc_to_its_5_nearest_O_Å": [2.148, 2.155, 2.164], "mean_distance_from_N_to_its_3_nearest_Hf_Å": [2.092, 2.1, 2.107]}, "(+2/+1)_above_the_valence_band_eV": [1.67, 1.662, 1.682], "(+1/-2)_between_different_centres_above_the_valence_band_eV": [2.163, 2.142, 2.131]}, "biaxial_strain_on_(0 0 1)": {"strain_%": [-2.0, -1.0, 0.0, 1.0, 2.0], "stress_GPa": [-8.91, -4.41, 0.0, 4.24, 8.28], "volume_change_per_unit_strain": 1.08, "band_gap_eV": [5.882, 5.782, 5.718, 5.67, 5.63], "rise_of_the_valence_top_beyond_its_mean_slope_meV": [-37, -8, 0, -7, -28], "charge_+2": {"change_in_formation_energy_meV": [-55, 0, 0, -47, -139], "the_same_at_the_conduction_band_meV": [273, 128, 0, -144, -315], "mean_distance_from_Sc_to_its_5_nearest_O_Å": [2.072, 2.08, 2.088, 2.095, 2.104], "mean_distance_from_N_to_its_2_nearest_O_Å": [1.442, 1.444, 1.445, 1.445, 1.446]}, "charge_+1": {"change_in_formation_energy_meV": [-2, 13, 0, -36, -95], "the_same_at_the_conduction_band_meV": [161, 77, 0, -85, -184], "mean_distance_from_Sc_to_its_6_nearest_O_Å": [2.145, 2.15, 2.156, 2.163, 2.17], "mean_distance_from_N_to_its_1_nearest_O_Å": [1.376, 1.378, 1.378, 1.379, 1.379]}, "charge_-2": {"change_in_formation_energy_meV": [275, 122, 0, -99, -179], "mean_distance_from_Sc_to_its_5_nearest_O_Å": [2.128, 2.142, 2.155, 2.168, 2.182], "mean_distance_from_N_to_its_3_nearest_Hf_Å": [2.092, 2.096, 2.1, 2.103, 2.106]}, "(+2/+1)_above_the_valence_band_eV": [1.715, 1.675, 1.662, 1.673, 1.706], "(+1/-2)_between_different_centres_above_the_valence_band_eV": [2.234, 2.178, 2.142, 2.121, 2.114]}, "uniaxial_stress_along_[1 0 0]": {"strain_%": [-1.0, 0.0, 1.0], "stress_GPa": [-2.48, 0.0, 2.59], "volume_change_per_unit_strain": 0.49, "band_gap_eV": [5.737, 5.718, 5.7], "charge_+2": {"change_in_formation_energy_meV": [18, 0, -24], "the_same_at_the_conduction_band_meV": [56, 0, -61], "mean_distance_from_Sc_to_its_5_nearest_O_Å": [2.085, 2.088, 2.091], "mean_distance_from_N_to_its_2_nearest_O_Å": [1.444, 1.445, 1.446]}, "charge_+1": {"change_in_formation_energy_meV": [22, 0, -22], "the_same_at_the_conduction_band_meV": [41, 0, -41], "mean_distance_from_Sc_to_its_6_nearest_O_Å": [2.154, 2.156, 2.159], "mean_distance_from_N_to_its_1_nearest_O_Å": [1.378, 1.378, 1.379]}, "charge_-2": {"change_in_formation_energy_meV": [106, 0, -100], "mean_distance_from_Sc_to_its_5_nearest_O_Å": [2.152, 2.155, 2.159], "mean_distance_from_N_to_its_3_nearest_Hf_Å": [2.098, 2.1, 2.101]}, "(+2/+1)_above_the_valence_band_eV": [1.666, 1.662, 1.664], "(+1/-2)_between_different_centres_above_the_valence_band_eV": [2.169, 2.142, 2.116]}}, "run_times": ["HSE06 relaxation and search for lower states of the perfect supercell, in the DFT code (144 atoms): 42 s on one H200.", "HSE06 relaxation and search for lower states, in the DFT code, 3 runs (144 atoms): 42 to 48 s each on one H100.", "HSE06 relaxations and searches for lower states under strain of the perfect supercell, in the DFT code, 2 runs (144 atoms): 76 to 92 s each on one H200.", "HSE06 relaxations and searches for lower states under strain of the perfect supercell, in the DFT code (144 atoms): 138 s on one H100.", "HSE06 relaxations and searches for lower states under strain, in the DFT code, 3 runs (144 atoms): 288 to 319 s each on one H100.", "DD-r²SCAN relaxation and search for lower states of the perfect supercell, in the DFT code (144 atoms): 56 s on one H200.", "DD-r²SCAN relaxation and search for lower states, in the DFT code, 3 runs (144 atoms): 58 to 61 s each on one H100.", "r²SCAN relaxation and search for lower states of the perfect supercell, in the DFT code (144 atoms): 178 s on 16 vCPUs (AMD EPYC).", "r²SCAN relaxation and search for lower states, in the DFT code, 3 runs (144 atoms): 248 to 334 s each on 16 vCPUs (AMD EPYC 9755, Intel Xeon 6975P-C)."]}